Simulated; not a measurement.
{"formula": "MgIrAl5", "space_group": "P4/mmm", "property": "plasma frequency and Fermi velocity", "method": {"name": "r²SCAN", "program": "The DFT code and BoltzTraP2 26.3.1", "known_error": "In our tests on 28 metals, its plasma frequencies missed the measured ones by 13% in the median and were mostly too high, most of all in the magnets Fe and FeSn, at 1.7 and 2.6 times the measured."}, "notes": ["BoltzTraP2 interpolated the bands from 168 irreducible k-points. The sums over the Fermi surface are at 300 K, without spin–orbit coupling. The plasma frequency is Drude's, unscreened. All electrons are taken to have one mean free path λ, which isn't calculated. Correlations that make electrons heavier are left out."], "structure": {"cell": {"a": 4.27, "c": 6.503}, "sites": [["Mg", "1a", 0, 0, 0], ["Ir", "1b", 0, 0, 0.5], ["Al", "1c", 0.5, 0.5, 0], ["Al", "4i", 0, 0.5, 0.2933]], "relaxed_in": "r²SCAN", "starting_structure": "a guess, made by putting other elements into a known structure and scaling its cell"}, "values": {"plasma_frequency_eV": 4.84, "rms_fermi_velocity_1e5_m_per_s": 7.23, "resistivity_times_mean_free_path_1e-16_ohm_m2": 16.6, "lowest_plasma_frequency_eV": 4.74, "highest_plasma_frequency_eV": 5.04, "resistivity_times_mean_free_path_along_best_axis_1e-16_ohm_m2": 14.5, "resistivity_times_mean_free_path_along_worst_axis_1e-16_ohm_m2": 17.8}, "ground_state": {"method": "r²SCAN", "program": "dft", "energy_above_hull_meV_per_atom": 51, "magnetic_order": "none"}, "notes_on_the_results": {"notes": ["The plasma frequency is 4.74 eV in the ab plane and 5.04 along c, with a root mean square of 4.84. On their own k-mesh, these sums have 0.29 states per eV and atom at the Fermi level.", "The resistivity times λ is 17.8 × 10⁻¹⁶ Ω m² in the ab plane and 14.5 along c, with a harmonic mean of 16.6."]}, "run_times": {"this_property": ["r²SCAN single point with band energies, 2 runs (7 atoms, 384 k-points): 7 s (bands at 75 k-points) and 7 s (bands at 168 k-points) on 4 vCPUs (AMD EPYC).", "r²SCAN single point with band energies (7 atoms, 384 k-points, bands at 320 k-points): 6 s on 16 vCPUs (Intel Xeon).", "BoltzTraP2, band interpolation and Boltzmann transport, 2 runs (7 atoms, 5 bands): 10 s (75 irreducible k-points) and 10 s (168 irreducible k-points) on 4 vCPUs (Intel Xeon).", "Together these used 3.9 vCPU-minutes."]}}